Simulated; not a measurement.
{"formula": "Na2Cu2Zr3S8", "space_group": "C2/m", "property": "orbital make-up of the electronic states", "method": {"name": "r²SCAN, with Löwdin's projections of the states", "program": "our DFT code", "known_error": "In our tests on 61 crystals, our DFT code and VASP agreed within 0.05 eV on a centre and 1 point on a share nine times in ten, but another choice of orbitals often changes a share by 10 to 60% of itself, and typically moves a centre by 0.1 eV, or by 0.3 for an early metal's d and 0.7 for a metal's p."}, "notes": ["Our DFT code projects the states on free atoms' orbitals, made orthogonal by Löwdin's method, and our own script averages over energy, so counts and shares are approximate.", "A shell's centre is the mean energy of the middle 80% of its filled states, over all its element's atoms, and its marks are the means around their 10% and 90% points. Its count includes its share of the bonds, so a formally empty shell has one too.", "Energies are from the valence-band top, and states are counted down to −12 eV, or −17 for Zr 4d and S 3p. A shell may have gaps between its marks, so its centre is a mean and needn't be a level. Weight in a distant band can pull a mark far out, and the centre too.", "The shares of the highest filled and the lowest empty state are means over any states that are degenerate with them. Those within 0.3 eV can differ, since a flatter band nearby can outweigh that state.", "The rest of the states lies in shells that aren't named, such as most elements' outer s, or in no orbital, as between the atoms. Most metals' empty p shells aren't projected on, so their neighbours' counts and shares take in part of that weight.", "The remaining notes are on the crystal's structure and ground state.", "r²SCAN puts Cu's and Ag's filled d levels too high, so such a compound's gap is typically 0.6 to 1.1 eV too narrow, and can close."], "structure": {"cell": {"a": 13.139, "b": 3.698, "c": 13.569, "beta": 110.53}, "sites": [["Na", "4i", 0.1603, 0, 0.789], ["Cu", "4i", 0.4464, 0, 0.8046], ["Zr", "2a", 0, 0, 0], ["Zr", "4i", 0.1584, 0, 0.3795], ["S", "4i", 0.1573, 0, 0.1863], ["S", "4i", 0.1942, 0, 0.5786], ["S", "4i", 0.3951, 0, 0.0564], ["S", "4i", 0.4841, 0, 0.6533]], "relaxed_in": "r²SCAN", "starting_structure": "a guess, made by putting other elements into another crystal's structure, and relaxing or resizing it with learned potentials"}, "values": {"filled_shells": {"Cu 3d": {"electrons_per_atom": 9.6, "centre_eV": -2.48, "lower_mark_eV": -4.1, "upper_mark_eV": -0.9}, "Zr 4d": {"electrons_per_atom": 2.7, "centre_eV": null, "lower_mark_eV": null, "upper_mark_eV": -1.4}, "S 3p": {"electrons_per_atom": 4.8, "centre_eV": -3.09, "lower_mark_eV": -4.8, "upper_mark_eV": -1.0}}, "shares_within_0.3_eV_of_the_valence_band_top_percent": {"S 3p": 59, "Cu 3d": 34, "Zr 4d": 6, "the rest": 2}, "shares_within_0.3_eV_of_the_conduction_band_bottom_percent": {"Zr 4d": 74, "S 3p": 16, "Cu 3d": 2, "the rest": 8}, "shares_of_the_highest_filled_state_percent": {"S 3p": 66, "Cu 3d": 31, "Zr 4d": 2, "the rest": 1}, "shares_of_the_lowest_empty_state_percent": {"Zr 4d": 77, "S 3p": 13, "Cu 3d": 1, "the rest": 9}}, "ground_state": {"method": "r²SCAN", "program": "our DFT code", "energy_above_hull_meV_per_atom": 0, "magnetic_order": "none"}, "notes_on_the_results": {"notes": ["Part of Zr 4d lies far down, among the s bands, which pull its lower mark down to −10.3 eV, and can pull its centre too, which comes out at −3.84 eV, so neither is given as a value."]}, "run_times": {"this_property": ["Our DFT code, r²SCAN single point with density of states (15 atoms, 8×8×8 k-mesh, 16×16×16 k-mesh for the density of states): 4.8 min on 16 vCPUs (Intel Xeon)."]}}